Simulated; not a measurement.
{"material": "P31c Ge₃N₄(10-10) on C2/m BiSe₂(100)", "family": "junctions of semiconductors and insulators", "design": {"substrate": "BiSe2", "film": "Ge3N4", "fit": 1}, "method": "One abrupt interface between two stoichiometric slabs in vacuum, at 0 K, with the film strained to the substrate. Indices are on the axes of each space group's standard setting. Each crystal was relaxed beforehand in r²SCAN+rVV10 in VASP. The learned potential PET-MAD ranked its faces and endings, and with D3 chose the arrangement, and but for magnetic metals and some other magnets set the film's thinning and inner displacements and each slab's far face, which DFT holds as they are. r²SCAN+rVV10 in our DFT code (PAW, 480 eV, dipole correction) relaxed up to 6 Å on each side of the interface, and the same atoms of each slab alone, for up to three pairs of endings. The values are those of the pair with the highest work of separation less the cost of its two cuts, which is the potential's less what the bare slabs gain in DFT. Band edges are those of the unstrained bulk crystals in HSE06, plus any spin–orbit shift, lined up by the atoms' potentials in each slab's middle, and followed to the interface along any field there. The spin–orbit shifts of BiSe₂ are HSE06's own, on that build. They're how far the whole zone's edges move, against the mean potential, when the coupling is turned on. The spin–orbit shifts of Ge₃N₄ are from r²SCAN in VASP.", "check_against_measurements": {"summary": "The valence offsets were compared with published measurements on 103 pairs, whatever face was measured, and the conduction offsets on 40, many of them derived from measured gaps. They were 0.91 and 0.93 eV off (root mean square). Half of the valence offsets were within 0.38 eV, but 19 missed by over 1 eV, and the worst by 3.9 eV. Sorted afterwards, those with a face that is said to be made neutral by a partly filled plane, or with a warning of a field, did no better than predicting no change, and those with a gap of over 6 eV were about 1.2 eV off. The work and the dipole are unchecked. About a fifth of the library was added after this comparison: most of its magnets, ordered alloys and semimetals, every crystal of over 24 atoms, and those with Pr, Nd or a noble gas.", "properties": {"valence offset": {"bar": "missed, with a mean error in a change of 0.92 eV, against a bar of 0.35 and 1.76 for predicting no change", "least_change_taken_as_resolved": "0.95 eV"}, "conduction offset": {"bar": "missed, with a mean error in a change of 0.70 eV, against a bar of 0.35 and 1.42 for predicting no change", "least_change_taken_as_resolved": "0.95 eV"}}}, "known_limit": "Our DFT code often warns that a k-mesh, which is shifted off Γ, lacks the crystal's symmetry. For 107 bulk crystals with that warning, the HSE06 gaps were within 0.1 eV of VASP's. Its effect on the slabs is untested.", "warnings": ["Only those faces of Ge₃N₄ that have small cells were tried, so it may have one of lower energy.", "Nothing tests how far the two crystals would react in time, or whether this interface could be grown. Other faces, endings or oxygen contents can give very different values."], "caution": "Some of these results are doubtful; see the notes after them.", "substrate": {"formula": "BiSe2", "space_group": "C2/m", "lattice_lengths_A": [16.756, 4.162, 12.138], "face": "(100)", "cells_in_the_ending": 1, "outer_planes_before_relaxing": "BiSe, Se at 0.7 Å, Bi at 1.3 Å, Se at 1.7 Å", "on_the_relaxed_bare_face": "each element's outermost atom lies at a depth of 0.0 Å for Se and 0.7 Å for Bi", "hse06_gap_eV": 0.7, "r2scan_rvv10_gap_without_spin_orbit_coupling_eV": 1.05, "spin_orbit_coupling_included": true, "bare_ionisation_energy_eV": 5.81, "bare_electron_affinity_eV": 5.1}, "film": {"formula": "Ge3N4", "space_group": "P31c", "lattice_lengths_A": [8.207, 8.207, 5.936], "face": "(10-10)", "cells_in_the_ending": 1, "outer_planes_before_relaxing": "Ge, GeN at 0.7 Å, N₄ at 1.3 Å, Ge at 1.8 Å (the cut goes through a plane of Ge₂, and leaves it partly filled, with Ge)", "on_the_relaxed_bare_face": "each element's outermost atom lies at a depth of 0.0 Å for Ge and 0.1 Å for N", "note": "The lattice lengths are the unstrained crystal's, and the bare levels the strained film's.", "hse06_gap_eV": 3.82, "r2scan_rvv10_gap_without_spin_orbit_coupling_eV": 2.77, "spin_orbit_coupling_included": true, "bare_ionisation_energy_eV": 6.73, "bare_electron_affinity_eV": 2.91}, "fit": "2 cells of Ge₃N₄(10-10) on 2 of BiSe₂(100), with [1-210] along [010], in 101.0 Å² and 264 atoms; the film is strained by +2.2% and +1.4% in the plane and −1.2% along its normal", "values": {"valence_offset_eV": -1.18, "conduction_offset_eV": 1.94, "work_of_separation_J_per_m2": 1.21, "shortest_distance_across_A": 2.18, "interface_dipole_eV": -0.26, "alignment": "straddling (type I), with the lower conduction edge in BiSe₂ and the higher valence edge in BiSe₂"}, "standard_errors": {}, "definitions": {"valence_offset_eV": "The film's valence edge less the substrate's.", "conduction_offset_eV": "The film's conduction edge less the substrate's.", "work_of_separation_J_per_m2": "The energy to part the interface into two relaxed slabs, with the film still strained.", "shortest_distance_across_A": "The shortest distance between an atom of the substrate and one of the film.", "interface_dipole_eV": "How far joining raises the film's levels against the substrate's, from where a common vacuum level puts them."}, "search": ["the learned potential PET-MAD, with D3's dispersion, relaxed 32 placings, and has a work of separation of 1.17 J/m² for this one", "BiSe₂ ends, before relaxing and in one cell of its face, in BiSe, Se at 0.7 Å, Bi at 1.3 Å, Se at 1.7 Å", "Ge₃N₄ ends, before relaxing and in one cell of its face, in Ge, GeN at 0.7 Å, N₄ at 1.3 Å, Ge at 1.8 Å (the cut goes through a plane of Ge₂, and leaves it partly filled, with Ge)"], "other_endings": [], "bonding": "shortest distance across 2.18 Å (N–Bi, the film's atom first); contacts within 1.17 times their covalent radii and 0.7 Å of both atoms' shortest: N–Bi 2.0 per nm² at 2.18–2.23 Å, Ge–Se 2.0 per nm² at 2.32–2.33 Å", "structure": {"cell_A": [[8.324, 0.0, 0.0], [0.0, 12.138, 0.0], [0.0, 0.0, 61.44]], "symbols": "Se Bi Se Bi Se Se Se Se Bi Se Bi Se Se Bi Se Bi Se Se Se Se Bi Se Bi Se Se Bi Se Bi Se Se Se Se Bi Se Bi Se Se Bi Se Bi Se Se Se Se Bi Se Bi Se Se Bi Se Bi Se Se Se Se Bi Se Bi Se Se Bi Se Bi Se Se Se Se Bi Se Bi Se Se Bi Se Bi Se Se Se Se Bi Se Bi Se Se Bi Se Bi Se Se Se Se Bi Se Bi Se Ge Ge N N N N N Ge Ge Ge Ge N N N N N N Ge Ge Ge Ge N N N N N Ge Ge Ge Ge N N N N N Ge Ge Ge Ge N N N N N N Ge Ge Ge Ge N N N N N Ge Ge Ge Ge N N N N N Ge Ge Ge Ge N N N N N N Ge Ge Ge Ge N N N N N Ge Ge Ge Ge N N N N N Ge Ge Ge Ge N N N N N N Ge Ge Ge Ge N N N N N Ge Ge Ge Ge N N N N N Ge Ge Ge Ge N N N N N N Ge Ge Ge Ge N N N N N Ge Ge Ge Ge N N N N N Ge Ge Ge Ge N N N N N N Ge Ge Ge Ge N N N N N Ge Ge", "substrate_atoms": 96, "positions_from_the_learned_potential_A": [[0.02, 0.5, 6.97], [1.55, 4.27, 7.71], [2.45, 6.6, 8.18], [2.11, 12.07, 8.76], [4.18, 9.94, 8.93], [7.75, 4.07, 9.58], [4.18, 1.92, 10.57], [0.01, 8.91, 11.08], [2.1, 6.9, 11.46], [2.04, 11.71, 12.16], [2.08, 2.25, 12.7], [0.0, 5.17, 12.85], [2.08, 8.13, 13.93], [4.16, 11.06, 14.08], [0.0, 1.59, 14.65], [0.0, 6.49, 15.24], [2.08, 4.43, 15.58], [2.08, 11.27, 16.24], [2.08, 9.09, 17.2], [2.08, 3.79, 17.85], [0.0, 1.73, 18.19], [4.16, 6.63, 18.78], [0.0, 9.29, 19.35], [2.08, 0.08, 19.5], [0.0, 3.04, 20.59], [2.08, 5.97, 20.74], [2.08, 8.64, 21.31], [2.08, 1.4, 21.9], [4.16, 11.47, 22.24], [0.0, 6.18, 22.89], [4.16, 4.0, 23.86], [0.0, 10.84, 24.51], [2.08, 8.78, 24.85], [2.08, 1.54, 25.44], [2.08, 4.2, 26.01], [0.0, 7.13, 26.16], [2.08, 10.09, 27.24], [4.16, 0.88, 27.39], [8.32, 3.56, 27.97], [8.31, 8.4, 28.6], [2.12, 6.54, 29.51], [2.1, 1.01, 29.5], [2.57, 11.1, 30.55], [2.36, 6.33, 31.85], [0.85, 4.17, 31.2], [4.33, 8.74, 32.07], [0.66, 11.72, 33.7], [3.57, 2.44, 32.08], [4.18, 0.5, 6.97], [5.72, 4.27, 7.71], [6.61, 6.6, 8.18], [6.27, 12.07, 8.76], [0.02, 9.94, 8.93], [3.59, 4.07, 9.58], [0.01, 1.92, 10.57], [4.17, 8.91, 11.08], [6.26, 6.9, 11.46], [6.21, 11.71, 12.16], [6.24, 2.25, 12.7], [4.16, 5.17, 12.85], [6.24, 8.13, 13.93], [8.32, 11.06, 14.08], [4.16, 1.59, 14.65], [4.16, 6.49, 15.24], [6.24, 4.43, 15.58], [6.24, 11.27, 16.24], [6.24, 9.09, 17.2], [6.24, 3.79, 17.85], [4.16, 1.73, 18.19], [8.32, 6.63, 18.78], [4.16, 9.29, 19.35], [6.24, 0.08, 19.5], [4.16, 3.04, 20.59], [6.24, 5.97, 20.74], [6.24, 8.64, 21.31], [6.24, 1.4, 21.9], [8.32, 11.47, 22.24], [4.16, 6.18, 22.89], [8.32, 4.0, 23.86], [4.16, 10.84, 24.51], [6.24, 8.78, 24.85], [6.24, 1.54, 25.44], [6.24, 4.2, 26.01], [4.16, 7.13, 26.16], [6.24, 10.09, 27.24], [8.32, 0.88, 27.39], [4.14, 3.58, 27.92], [4.14, 8.53, 28.53], [6.3, 6.46, 29.14], [6.21, 0.76, 29.42], [7.68, 10.35, 30.99], [6.93, 5.99, 31.38], [5.82, 3.23, 30.77], [0.02, 9.17, 32.92], [5.19, 11.28, 31.76], [7.53, 2.64, 32.78], [4.15, 5.44, 54.47], [5.78, 8.63, 53.85], [4.38, 9.71, 54.39], [5.04, 6.85, 53.92], [7.4, 9.09, 54.21], [2.4, 11.35, 53.99], [1.7, 8.25, 53.59], [2.8, 9.61, 53.34], [1.9, 6.61, 52.79], [5.0, 6.7, 52.0], [0.0, 8.56, 52.77], [0.21, 6.74, 52.08], [5.81, 8.34, 51.91], [3.28, 9.75, 51.57], [3.26, 6.64, 51.54], [5.91, 11.26, 51.56], [0.32, 9.87, 51.42], [7.71, 5.41, 51.1], [5.02, 9.73, 51.01], [1.87, 9.71, 50.42], [2.9, 6.65, 49.77], [1.92, 11.24, 49.39], [1.98, 8.19, 49.37], [7.42, 5.76, 49.27], [5.07, 9.84, 49.18], [4.51, 6.79, 48.87], [5.73, 5.41, 48.6], [0.55, 5.41, 48.18], [4.71, 8.44, 48.02], [1.57, 8.44, 47.59], [0.35, 9.82, 47.32], [0.91, 6.8, 47.01], [3.26, 8.79, 46.92], [6.14, 11.23, 46.82], [6.08, 8.2, 46.8], [7.09, 9.69, 46.38], [6.03, 6.66, 45.76], [0.86, 6.65, 45.17], [3.52, 8.41, 45.13], [4.38, 6.77, 44.91], [1.75, 8.19, 44.59], [7.45, 9.7, 44.59], [7.44, 6.66, 44.59], [1.75, 11.22, 44.58], [4.38, 9.8, 44.26], [3.52, 5.37, 44.04], [0.86, 9.69, 44.0], [6.03, 9.7, 43.41], [7.09, 6.65, 42.79], [6.08, 11.24, 42.37], [6.14, 8.19, 42.35], [3.26, 5.76, 42.25], [0.91, 9.84, 42.16], [0.35, 6.79, 41.84], [1.57, 5.41, 41.58], [4.71, 5.41, 41.15], [0.55, 8.44, 41.0], [5.74, 8.44, 40.57], [4.52, 9.82, 40.3], [5.07, 6.8, 39.99], [7.43, 8.79, 39.9], [1.98, 11.23, 39.79], [1.92, 8.2, 39.78], [2.92, 9.69, 39.37], [1.87, 6.67, 38.74], [5.02, 6.68, 38.14], [7.7, 8.4, 38.08], [0.31, 6.82, 37.73], [5.91, 8.23, 37.6], [3.28, 9.75, 37.6], [3.28, 6.74, 37.62], [5.98, 11.26, 37.59], [0.23, 9.79, 37.16], [8.31, 5.51, 36.36], [5.04, 9.75, 37.08], [1.91, 9.71, 36.34], [2.81, 6.65, 35.84], [1.92, 11.29, 35.41], [2.34, 8.35, 35.17], [7.37, 5.98, 34.9], [5.0, 9.9, 35.23], [4.36, 6.74, 34.84], [5.7, 5.58, 35.28], [4.08, 8.53, 34.39], [4.15, 11.51, 54.47], [5.78, 2.56, 53.85], [4.38, 3.64, 54.39], [5.04, 0.78, 53.92], [7.4, 3.02, 54.21], [2.4, 5.28, 53.99], [1.7, 2.18, 53.59], [2.8, 3.54, 53.34], [1.9, 0.55, 52.79], [5.0, 0.63, 52.0], [0.0, 2.49, 52.77], [0.21, 0.67, 52.08], [5.81, 2.27, 51.91], [3.28, 3.68, 51.57], [3.26, 0.57, 51.54], [5.91, 5.19, 51.56], [0.32, 3.8, 51.42], [7.71, 11.47, 51.1], [5.02, 3.66, 51.01], [1.87, 3.64, 50.42], [2.9, 0.58, 49.77], [1.92, 5.17, 49.39], [1.98, 2.13, 49.37], [7.42, 11.83, 49.27], [5.07, 3.77, 49.18], [4.51, 0.72, 48.87], [5.73, 11.48, 48.6], [0.55, 11.48, 48.18], [4.71, 2.37, 48.02], [1.57, 2.37, 47.59], [0.35, 3.76, 47.32], [0.91, 0.73, 47.01], [3.26, 2.72, 46.92], [6.14, 5.16, 46.82], [6.08, 2.13, 46.8], [7.09, 3.62, 46.38], [6.03, 0.59, 45.76], [0.86, 0.58, 45.17], [3.52, 2.34, 45.13], [4.38, 0.7, 44.91], [1.75, 2.12, 44.59], [7.45, 3.63, 44.59], [7.44, 0.6, 44.59], [1.75, 5.15, 44.58], [4.38, 3.74, 44.26], [3.52, 11.44, 44.04], [0.86, 3.62, 44.0], [6.03, 3.63, 43.41], [7.09, 0.58, 42.79], [6.08, 5.17, 42.37], [6.14, 2.13, 42.35], [3.26, 11.83, 42.25], [0.91, 3.77, 42.16], [0.35, 0.72, 41.84], [1.57, 11.48, 41.58], [4.71, 11.48, 41.15], [0.55, 2.37, 41.0], [5.74, 2.37, 40.57], [4.52, 3.76, 40.3], [5.07, 0.73, 39.99], [7.43, 2.72, 39.9], [1.98, 5.16, 39.79], [1.92, 2.13, 39.78], [2.91, 3.62, 39.38], [1.87, 0.59, 38.75], [5.07, 0.61, 38.16], [7.7, 2.4, 38.07], [0.26, 0.74, 37.82], [5.92, 2.16, 37.62], [3.26, 3.58, 37.62], [3.31, 0.58, 37.64], [5.8, 5.28, 37.24], [0.22, 3.7, 37.07], [7.72, 11.46, 36.93], [4.98, 3.63, 37.06], [1.92, 3.58, 36.34], [2.94, 0.57, 35.86], [1.71, 5.25, 35.59], [2.38, 2.22, 35.17], [7.36, 11.86, 35.15], [4.96, 3.83, 35.21], [4.53, 0.75, 34.94], [5.67, 11.51, 34.57], [4.09, 2.49, 34.37]], "relaxed_positions_A": [[0.02, 0.5, 6.97], [1.55, 4.27, 7.71], [2.45, 6.6, 8.18], [2.11, 12.07, 8.76], [4.18, 9.94, 8.93], [7.75, 4.07, 9.58], [4.18, 1.92, 10.57], [0.01, 8.91, 11.08], [2.1, 6.9, 11.46], [2.04, 11.71, 12.16], [2.08, 2.25, 12.7], [0.0, 5.17, 12.85], [2.08, 8.13, 13.93], [4.16, 11.06, 14.08], [0.0, 1.59, 14.65], [0.0, 6.49, 15.24], [2.08, 4.43, 15.58], [2.08, 11.27, 16.24], [2.08, 9.09, 17.2], [2.08, 3.79, 17.85], [0.0, 1.73, 18.19], [4.16, 6.63, 18.78], [0.0, 9.29, 19.35], [2.08, 0.08, 19.5], [0.0, 3.04, 20.59], [2.08, 5.97, 20.74], [2.08, 8.64, 21.31], [2.08, 1.4, 21.9], [4.16, 11.47, 22.24], [0.0, 6.18, 22.89], [4.16, 4.0, 23.86], [0.0, 10.84, 24.51], [2.08, 8.78, 24.85], [2.08, 1.54, 25.44], [2.08, 4.2, 26.01], [0.0, 7.13, 26.16], [2.08, 10.09, 27.24], [4.16, 0.88, 27.39], [8.3, 3.55, 27.98], [8.32, 8.39, 28.6], [2.17, 6.53, 29.5], [2.11, 1.02, 29.48], [2.72, 11.09, 30.53], [2.35, 6.38, 31.86], [0.84, 4.23, 31.17], [4.35, 8.85, 32.04], [0.66, 11.7, 33.59], [3.53, 2.5, 32.08], [4.18, 0.5, 6.97], [5.72, 4.27, 7.71], [6.61, 6.6, 8.18], [6.27, 12.07, 8.76], [0.02, 9.94, 8.93], [3.59, 4.07, 9.58], [0.01, 1.92, 10.57], [4.17, 8.91, 11.08], [6.26, 6.9, 11.46], [6.21, 11.71, 12.16], [6.24, 2.25, 12.7], [4.16, 5.17, 12.85], [6.24, 8.13, 13.93], [8.32, 11.06, 14.08], [4.16, 1.59, 14.65], [4.16, 6.49, 15.24], [6.24, 4.43, 15.58], [6.24, 11.27, 16.24], [6.24, 9.09, 17.2], [6.24, 3.79, 17.85], [4.16, 1.73, 18.19], [8.32, 6.63, 18.78], [4.16, 9.29, 19.35], [6.24, 0.08, 19.5], [4.16, 3.04, 20.59], [6.24, 5.97, 20.74], [6.24, 8.64, 21.31], [6.24, 1.4, 21.9], [8.32, 11.47, 22.24], [4.16, 6.18, 22.89], [8.32, 4.0, 23.86], [4.16, 10.84, 24.51], [6.24, 8.78, 24.85], [6.24, 1.54, 25.44], [6.24, 4.2, 26.01], [4.16, 7.13, 26.16], [6.24, 10.09, 27.24], [8.32, 0.88, 27.39], [4.13, 3.59, 27.92], [4.16, 8.54, 28.52], [6.3, 6.46, 29.1], [6.14, 0.85, 29.48], [7.56, 10.42, 30.94], [6.94, 6.07, 31.37], [5.8, 3.35, 30.8], [-0.05, 9.2, 32.85], [5.14, 11.5, 31.78], [7.53, 2.7, 32.78], [4.17, 5.45, 54.46], [5.81, 8.63, 53.84], [4.41, 9.72, 54.38], [5.06, 6.86, 53.91], [7.43, 9.09, 54.2], [2.42, 11.36, 53.98], [1.73, 8.25, 53.58], [2.83, 9.61, 53.33], [1.93, 6.62, 52.78], [5.03, 6.7, 51.99], [0.03, 8.56, 52.76], [0.24, 6.75, 52.07], [5.83, 8.34, 51.9], [3.31, 9.75, 51.56], [3.28, 6.64, 51.53], [5.94, 11.27, 51.55], [0.35, 9.87, 51.41], [7.74, 5.41, 51.09], [5.04, 9.73, 51.0], [1.9, 9.71, 50.41], [2.93, 6.65, 49.76], [1.95, 11.24, 49.38], [2.01, 8.2, 49.36], [7.45, 5.76, 49.26], [5.1, 9.84, 49.17], [4.54, 6.79, 48.86], [5.76, 5.41, 48.59], [0.57, 5.41, 48.16], [4.73, 8.44, 48.01], [1.6, 8.44, 47.58], [0.38, 9.83, 47.31], [0.94, 6.8, 47.0], [3.29, 8.8, 46.91], [6.16, 11.23, 46.81], [6.11, 8.21, 46.79], [7.11, 9.69, 46.37], [6.06, 6.66, 45.75], [0.89, 6.66, 45.16], [3.54, 8.41, 45.12], [4.41, 6.77, 44.9], [1.78, 8.19, 44.58], [7.47, 9.7, 44.58], [7.47, 6.67, 44.58], [1.78, 11.22, 44.56], [4.41, 9.81, 44.25], [3.54, 5.38, 44.02], [0.89, 9.69, 43.99], [6.06, 9.7, 43.4], [7.11, 6.66, 42.78], [6.11, 11.24, 42.36], [6.17, 8.2, 42.34], [3.29, 5.76, 42.24], [0.94, 9.84, 42.15], [0.38, 6.79, 41.83], [1.6, 5.41, 41.57], [4.73, 5.41, 41.14], [0.57, 8.44, 40.98], [5.76, 8.44, 40.56], [4.54, 9.83, 40.29], [5.1, 6.8, 39.98], [7.45, 8.8, 39.89], [2.0, 11.23, 39.78], [1.95, 8.21, 39.77], [2.94, 9.69, 39.37], [1.9, 6.67, 38.72], [5.04, 6.67, 38.13], [7.74, 8.39, 38.08], [0.35, 6.83, 37.71], [5.95, 8.22, 37.62], [3.29, 9.74, 37.6], [3.3, 6.75, 37.59], [5.94, 11.37, 37.23], [0.26, 9.78, 37.15], [8.32, 5.53, 36.34], [5.02, 9.67, 37.06], [1.93, 9.7, 36.32], [2.84, 6.66, 35.8], [1.8, 11.34, 35.47], [2.37, 8.37, 35.14], [7.4, 6.01, 34.88], [4.99, 9.89, 35.23], [4.39, 6.78, 34.81], [5.73, 5.62, 35.25], [4.1, 8.56, 34.32], [4.17, 11.51, 54.46], [5.81, 2.56, 53.84], [4.41, 3.65, 54.38], [5.06, 0.79, 53.91], [7.43, 3.02, 54.2], [2.42, 5.29, 53.98], [1.73, 2.18, 53.58], [2.83, 3.54, 53.33], [1.93, 0.55, 52.78], [5.03, 0.63, 51.99], [0.03, 2.49, 52.76], [0.24, 0.68, 52.07], [5.83, 2.27, 51.9], [3.31, 3.69, 51.56], [3.28, 0.57, 51.53], [5.94, 5.2, 51.55], [0.35, 3.8, 51.41], [7.74, 11.48, 51.09], [5.04, 3.66, 51.0], [1.9, 3.64, 50.41], [2.93, 0.59, 49.76], [1.95, 5.17, 49.38], [2.01, 2.13, 49.36], [7.45, 11.83, 49.26], [5.1, 3.77, 49.17], [4.54, 0.72, 48.86], [5.76, 11.48, 48.59], [0.57, 11.48, 48.16], [4.73, 2.38, 48.01], [1.6, 2.38, 47.58], [0.38, 3.76, 47.31], [0.94, 0.74, 47.0], [3.29, 2.73, 46.91], [6.16, 5.16, 46.81], [6.11, 2.14, 46.79], [7.11, 3.62, 46.37], [6.06, 0.6, 45.75], [0.89, 0.59, 45.16], [3.54, 2.34, 45.12], [4.41, 0.7, 44.9], [1.78, 2.12, 44.58], [7.47, 3.63, 44.58], [7.47, 0.6, 44.58], [1.78, 5.16, 44.56], [4.41, 3.74, 44.25], [3.54, 11.45, 44.02], [0.89, 3.62, 43.99], [6.06, 3.63, 43.4], [7.11, 0.59, 42.78], [6.11, 5.17, 42.36], [6.17, 2.13, 42.34], [3.29, 11.83, 42.24], [0.94, 3.77, 42.15], [0.38, 0.72, 41.83], [1.6, 11.48, 41.57], [4.73, 11.48, 41.14], [0.57, 2.38, 40.98], [5.76, 2.38, 40.56], [4.54, 3.76, 40.29], [5.1, 0.74, 39.98], [7.45, 2.73, 39.89], [2.0, 5.16, 39.78], [1.95, 2.14, 39.77], [2.94, 3.62, 39.37], [1.91, 0.6, 38.76], [5.07, 0.66, 38.15], [7.73, 2.43, 38.06], [0.3, 0.76, 37.83], [5.95, 2.17, 37.58], [3.28, 3.56, 37.61], [3.33, 0.58, 37.6], [5.82, 5.3, 37.21], [0.25, 3.72, 37.06], [7.93, 11.5, 36.85], [5.0, 3.65, 37.04], [1.94, 3.61, 36.34], [2.88, 0.6, 35.83], [1.73, 5.27, 35.57], [2.38, 2.25, 35.16], [7.44, 11.94, 35.1], [4.95, 3.86, 35.2], [4.45, 0.72, 34.82], [5.68, 11.62, 35.22], [4.08, 2.54, 34.34]], "largest_force_eV_per_A": 0.068}, "notes_on_the_results": {"warnings": ["Alone, the slab of Ge₃N₄ has states deep in its gap, as a face that isn't fully reconstructed does. Its bare levels, the dipole and the work may therefore be far from a real surface's, and so may the line-up where the crystals hardly bond.", "The joined cell has rearranged, moving an atom of Bi in BiSe₂ by 1.8 Å, and another search could end elsewhere.", "Alone, the slab of BiSe₂ has rearranged, moving an atom of Se by 2.3 Å. Its bare levels are that slab's, and the work is measured against it.", "The comparison with measurements had no search of the whole zone, and took every spin–orbit shift from r²SCAN, so it doesn't test how the edges of BiSe₂ are found here."]}, "run_times": ["structure search with the learned potential PET-MAD and D3 (264 atoms): 1,327 s on 16 vCPUs (AMD EPYC).", "r²SCAN+rVV10 potentials and edges of a bulk crystal in our DFT code, 2 runs (12 to 28 atoms): 14 to 26 s each on 16 vCPUs (AMD EPYC).", "HSE06 band edges of a bulk crystal in our DFT code (12 atoms): 15 s on 16 vCPUs (AMD EPYC).", "HSE06 band edges of a bulk crystal in our DFT code (28 atoms): 16 s on 60 vCPUs (AMD EPYC).", "r²SCAN+rVV10 relaxation of a slab in our DFT code, 3 runs (96 to 264 atoms): 148 to 4,290 s each on 16 vCPUs (Intel Xeon).", "r²SCAN+rVV10 single point of a slab in our DFT code (264 atoms): 556 s on 60 vCPUs (Intel Xeon).", "r²SCAN+rVV10 single point of a slab in our DFT code, 2 runs (96 to 168 atoms): 114 to 125 s each on 16 vCPUs (Intel Xeon).", "HSE06 band edges of BiSe₂, at listed points and over the zone, in our DFT code (12 atoms): 23 s on 16 vCPUs (AMD EPYC).", "HSE06 band edges of BiSe₂ over the zone, without and with spin–orbit coupling, each started from r²SCAN, in our DFT code (12 atoms): 514 s on 16 vCPUs (Intel Xeon).", "HSE06 band edges of Ge₃N₄, at listed points and over the zone, in our DFT code (28 atoms): 27 s on 16 vCPUs (AMD EPYC)."]}